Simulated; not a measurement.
{"formula": "CaMoN2", "space_group": "P6_3/mmc", "property": "effective masses", "method": {"name": "r²SCAN without spin–orbit coupling or phonons, as the bare bands' conductivity masses, averaged over each edge's carriers at 300 K", "program": "The DFT code and BoltzTraP2 26.3.1"}, "notes": ["A carrier's mass is the harmonic mean over directions.", "The distance to the next band is the least at one k-point, among the states within 0.1 eV of the edge.", "Values are capped at 50 mₑ. A heavier mass is only rough, and the interpolation's noise can make it far too light."], "caution": "Some of these results are doubtful; see the notes after them.", "values": {"electron_mass_mₑ": 0.54, "electron_masses_by_direction_mₑ": {"in the ab plane": 0.36, "along c": "over 50"}, "electron_density_of_states_mass_mₑ": 2.9, "effective_density_of_conduction_states_at_300_K_per_cm3": 1.2e+20, "conduction_bottom_at": "K", "distance_to_the_next_conduction_band_eV": 0.0, "hole_mass_mₑ": 0.26, "hole_masses_by_direction_mₑ": {"in the ab plane": 0.19, "along c": 1.0}, "hole_density_of_states_mass_mₑ": 0.32, "effective_density_of_valence_states_at_300_K_per_cm3": 4.6e+18, "valence_top_at": "Γ", "distance_to_the_next_valence_band_eV": 0.56}, "structure": {"cell": {"a": 3.02, "c": 11.372}, "sites": [["Ca", "2a", 0, 0, 0], ["Mo", "2c", "1/3", "2/3", 0.25], ["N", "4f", "1/3", "2/3", 0.6401]], "relaxed_in": "r²SCAN", "starting_structure": "a guess, made by putting other elements into another crystal's structure, and relaxing or resizing it with learned potentials"}, "ground_state": {"method": "r²SCAN", "program": "dft", "energy_above_hull_meV_per_atom": 0, "magnetic_order": "none"}, "notes_on_the_results": {"notes": ["Electrons, whose edge lies at K: 0.36 mₑ in the ab plane and 53 along c, with a harmonic mean of 0.54. Their density-of-states mass, with all bands and valleys, is 2.90 mₑ. Two bands meet at the edge.", "The gap of these bands, 0.15 eV, is well under HSE06's with spin–orbit coupling, 0.47, so a light band's mass is probably too light.", "The remaining notes are on the crystal's structure and ground state.", "In r²SCAN, a gap as narrow as this crystal's is often half the real one, or less."], "on_the_method": {"known_error": "These bands' gap is far from HSE06's, which our tests don't cover, and a light band's mass can then be off by a factor of two or more."}}, "run_times": {"this_property": ["r²SCAN single point with band energies, 5 runs (8 atoms, 300 k-points): from 6 s (bands at 1 k-point) to 11 s (bands at 134 k-points) on 4 vCPUs (AMD EPYC), summing to 47 s.", "r²SCAN single point with band energies, 2 runs (8 atoms, 300 k-points, bands at 320 k-points): 5 to 7 s each on 16 vCPUs (AMD EPYC).", "BoltzTraP2, band interpolation and Boltzmann transport (8 atoms, 4 bands, 359 irreducible k-points): 40 s on 4 vCPUs (Intel Xeon).", "Together these used 9.0 vCPU-minutes."]}}